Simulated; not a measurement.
{"formula": "Hf2Nb2Pd", "space_group": "I4/mmm", "property": "plasma frequency and Fermi velocity", "method": {"name": "r²SCAN", "program": "The DFT code and BoltzTraP2 26.3.1", "known_error": "In our tests on 28 metals, its plasma frequencies missed the measured ones by 13% in the median and were mostly too high, most of all in the magnets Fe and FeSn, at 1.7 and 2.6 times the measured."}, "notes": ["BoltzTraP2 interpolated the bands from 525 irreducible k-points. The sums over the Fermi surface are at 300 K, without spin–orbit coupling. The plasma frequency is Drude's, unscreened. All electrons are taken to have one mean free path λ, which isn't calculated. Correlations that make electrons heavier are left out."], "structure": {"cell": {"a": 3.347, "c": 16.656}, "sites": [["Hf", "4e", 0, 0, 0.4007], ["Nb", "4e", 0, 0, 0.2044], ["Pd", "2a", 0, 0, 0]], "relaxed_in": "r²SCAN", "starting_structure": "a guess, made by putting other elements into another crystal's structure, and relaxing or resizing it with learned potentials"}, "values": {"plasma_frequency_eV": 4.8, "rms_fermi_velocity_1e5_m_per_s": 4.53, "resistivity_times_mean_free_path_1e-16_ohm_m2": 10.0, "lowest_plasma_frequency_eV": 3.66, "highest_plasma_frequency_eV": 5.28, "resistivity_times_mean_free_path_along_best_axis_1e-16_ohm_m2": 8.41, "resistivity_times_mean_free_path_along_worst_axis_1e-16_ohm_m2": 16.4}, "ground_state": {"method": "r²SCAN", "program": "dft", "energy_above_hull_meV_per_atom": 0, "magnetic_order": "none"}, "notes_on_the_results": {"notes": ["The plasma frequency is 5.28 eV in the ab plane and 3.66 along c, with a root mean square of 4.80. On their own k-mesh, these sums have 0.80 states per eV and atom at the Fermi level.", "The resistivity times λ is 8.41 × 10⁻¹⁶ Ω m² in the ab plane and 16.4 along c, with a harmonic mean of 10.0."]}, "run_times": {"this_property": ["r²SCAN single point with band energies, 4 runs (5 atoms, 576 k-points): from 12 s (bands at 87 k-points) to 22 s (bands at 320 k-points) on 4 vCPUs (AMD EPYC), summing to 69 s.", "r²SCAN single point with band energies (5 atoms, 576 k-points, bands at 525 k-points): 9 s on 16 vCPUs (AMD EPYC).", "BoltzTraP2, band interpolation and Boltzmann transport, 3 runs (5 atoms, 6 bands): from 4 s (87 irreducible k-points) to 7 s (525 irreducible k-points) on 4 vCPUs (Intel Xeon), summing to 15 s.", "Together these used 8.0 vCPU-minutes."]}}